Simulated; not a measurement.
{"formula": "BaAsF5", "space_group": "Pbcm", "property": "orbital make-up of the electronic states", "method": {"name": "r²SCAN, with Löwdin's projections of the states", "program": "our DFT code", "known_error": "In our tests on 61 crystals, our DFT code and VASP agreed within 0.05 eV on a centre and 1 point on a share nine times in ten, but another choice of orbitals often changes a share by 10 to 60% of itself, and typically moves a centre by 0.1 eV, or by 0.3 for an early metal's d and 0.7 for a metal's p."}, "notes": ["Our DFT code projects the states on free atoms' orbitals, made orthogonal by Löwdin's method, and our own script averages over energy, so counts and shares are approximate.", "A shell's centre is the mean energy of the middle 80% of its filled states, over all its element's atoms, and its marks are the means around their 10% and 90% points. Its count includes its share of the bonds, so a formally empty shell has one too.", "What a shell has below the lowest energy that is counted, as in the 2s bands of N, O and F, is left out, so its count can be short.", "Energies are from the valence-band top, and states are counted down to −12 eV, or −17 for Ba 5p and As 4s. A shell may have gaps between its marks, so its centre is a mean and needn't be a level. Weight in a distant band can pull a mark far out, and the centre too.", "The shares of the highest filled and the lowest empty state are means over any states that are degenerate with them. Those within 0.3 eV can differ, since a flatter band nearby can outweigh that state.", "The rest of the states lies in shells that aren't named, such as most elements' outer s, or in no orbital, as between the atoms. Most metals' empty p shells aren't projected on, so their neighbours' counts and shares take in part of that weight.", "The empty d shell of Ba is projected on for the shares, and not for the counts.", "The d shell of Ba is wide enough to take in part of the neighbours' states, so its weight in the filled states can be too high.", "These states are calculated without spin–orbit coupling, which would split Ba 5p.", "The remaining notes are on the crystal's structure and ground state.", "The gap of a halide in r²SCAN is typically 25 to 35% too narrow, by our tests."], "values": {"filled_shells": {"Ba 5p": {"electrons_per_atom": 6.0, "centre_eV": -9.97, "lower_mark_eV": -10.3, "upper_mark_eV": -8.3}, "As 4s": {"electrons_per_atom": 1.6, "centre_eV": -6.54, "lower_mark_eV": -10.3, "upper_mark_eV": -0.2}, "As 4p": {"electrons_per_atom": 1.3, "centre_eV": -4.3, "lower_mark_eV": -5.5, "upper_mark_eV": -0.2}, "F 2p": {"electrons_per_atom": 5.7, "centre_eV": -3.21, "lower_mark_eV": -5.7, "upper_mark_eV": -1.9}}, "shares_within_0.3_eV_of_the_valence_band_top_percent": {"F 2p": 57, "As 4s": 26, "As 4p": 14, "Ba 5d": 2, "the rest": 2}, "shares_within_0.3_eV_of_the_conduction_band_bottom_percent": {"As 4p": 48, "Ba 5d": 16, "F 2p": 13, "As 4s": 4, "the rest": 19}, "shares_of_the_highest_filled_state_percent": {"F 2p": 57, "As 4s": 27, "As 4p": 14, "Ba 5d": 1, "the rest": 1}, "shares_of_the_lowest_empty_state_percent": {"As 4p": 46, "Ba 5d": 20, "F 2p": 13, "As 4s": 4, "the rest": 18}}, "structure": {"cell": {"a": 4.672, "b": 9.219, "c": 11.017}, "sites": [["Ba", "4c", -0.016, 0.25, 0], ["As", "4d", 0.3785, 0.5636, 0.25], ["F", "4d", 0.1123, 0.7053, 0.25], ["F", "8e", 0.1223, 0.011, 0.6214], ["F", "8e", 0.4678, 0.1877, 0.12]], "relaxed_in": "r²SCAN", "starting_structure": "a guess, made by putting other elements into another crystal's structure, and relaxing or resizing it with learned potentials"}, "ground_state": {"method": "r²SCAN", "program": "our DFT code", "energy_above_hull_meV_per_atom": 0, "magnetic_order": "none"}, "notes_on_the_results": {"notes": ["The highest energy at which Ba 5p holds most of the states is −9.89 eV, and the next band begins 0.25 eV above that."]}, "run_times": {"this_property": ["Our DFT code, r²SCAN single point with density of states, 2 runs (28 atoms, 54 k-points, 360-point k-mesh for the density of states): 46 to 50 s each on 16 vCPUs (AMD EPYC).", "Of these, the runs added for the analysis of the shells (methods run: r²SCAN) used 13 vCPU-minutes.", "Of these, the runs added for the analysis of the band edges (methods run: r²SCAN) used 12 vCPU-minutes.", "A calculation may also rest on runs that weren't added for it."]}}